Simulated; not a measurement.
{"series": "Adsorption of GaEt3 on bixbyite Y₂O₃(111)", "what_changes": "how the surface is ended", "about": "These values are gathered from the members' own records, and the series may have further members that aren't given here. A pair of members is compared in the methods that have both. The methods disagree on it if two put it in opposite orders, each by more than any stated margin, and it's otherwise too close to tell if one is within that margin. Signs are counted likewise. A percentage is null where the mean size is within the margin. Agreement between methods doesn't show that they're right.", "quantities": [{"quantity": "adsorption energy, in eV", "methods_and_checks": ["Plane-wave PAW DFT, with one adsorbate in a periodic slab's cell. A learned potential proposed the poses, r²SCAN+rVV10 relaxed the best, and the other functionals took its lowest structure, which they relaxed again on metals and left as it was elsewhere, so another form may be lower in them. Each value is for the lowest structure found in which the adsorbate stays whole, counted from the clean slab and the free adsorbate, and is negative for binding. A member that reacted in every start, or in effect in its lowest structure, is missing. Reactions weren't searched for and no barrier was calculated, so a member with no remark on a lower product may be only metastable too. Members can also differ in their cell, as each one's coverage shows, and unlike surfaces in their slab's thickness and in how fully they're ended."], "members": [{"member": "bare bixbyite Y₂O₃(111)", "note": "0.5 per nm²; Ga bonded to the surface's O at 1.94 Å; its class is unchecked against measurements", "r²SCAN+rVV10": -2.51, "rev-vdW-DF2": -2.07, "RPBE-D3": -2.01, "HSE06-D3": -2.7, "ωB97M-V": -2.55}, {"member": "fluorinated bixbyite Y₂O₃(111), with 3.1 bridging F per nm²", "note": "0.5 per nm²; Ga bonded to the surface's O at 1.96 Å; its class is unchecked against measurements", "r²SCAN+rVV10": -1.98, "rev-vdW-DF2": -1.54, "RPBE-D3": -1.44, "HSE06-D3": -2.14, "ωB97M-V": -1.99}, {"member": "hydroxylated bixbyite Y₂O₃(111), with 3.1 bridging OH per nm²", "note": "0.5 per nm²; Ga bonded to the surface's O at 1.95 Å; its class is unchecked against measurements", "r²SCAN+rVV10": -2.09, "rev-vdW-DF2": -1.69, "RPBE-D3": -1.72, "HSE06-D3": -2.25, "ωB97M-V": -2.12}], "agreement": {"margin": 0.05, "all methods": {"on_each_member's_sign": {"agree": 3, "disagree": 0}, "on_each_pair's_order": {"agree": 3, "disagree": 0}}, "rev-vdW-DF2 against r²SCAN+rVV10": {"on_each_member's_sign": {"agree": 3, "disagree": 0}, "on_each_pair's_order": {"agree": 3, "disagree": 0}, "mean_difference": 0.427, "mean_absolute_difference_as_percent_of_the_mean_size": 19.5, "mean_absolute_difference_in_changes_between_members_as_percent_of_their_mean_size": 7.5}, "RPBE-D3 against r²SCAN+rVV10": {"on_each_member's_sign": {"agree": 3, "disagree": 0}, "on_each_pair's_order": {"agree": 3, "disagree": 0}, "mean_difference": 0.47, "mean_absolute_difference_as_percent_of_the_mean_size": 21.4, "mean_absolute_difference_in_changes_between_members_as_percent_of_their_mean_size": 32.1}, "HSE06-D3 against r²SCAN+rVV10": {"on_each_member's_sign": {"agree": 3, "disagree": 0}, "on_each_pair's_order": {"agree": 3, "disagree": 0}, "mean_difference": -0.17, "mean_absolute_difference_as_percent_of_the_mean_size": 7.8, "mean_absolute_difference_in_changes_between_members_as_percent_of_their_mean_size": 5.7}, "ωB97M-V against r²SCAN+rVV10": {"on_each_member's_sign": {"agree": 3, "disagree": 0}, "on_each_pair's_order": {"agree": 3, "disagree": 0}, "mean_difference": -0.0267, "mean_absolute_difference_as_percent_of_the_mean_size": 1.2, "mean_absolute_difference_in_changes_between_members_as_percent_of_their_mean_size": 5.7}}}]}